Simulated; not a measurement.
{"series": "Adsorption of HfCl4 on bare HfO₂, beyond DFT", "what_changes": "its form and face", "about": "These values are gathered from the members' own records, and the series may have further members that aren't given here. A pair of members is compared in the methods that have both. The methods disagree on it if two put it in opposite orders, each by more than any stated margin, and it's otherwise too close to tell if one is within that margin. Signs are counted likewise. A percentage is null where the mean size is within the margin. Agreement between methods doesn't show that they're right.", "quantities": [{"quantity": "adsorption energy, in eV", "methods_and_checks": ["Plane-wave PAW DFT, with one adsorbate in a periodic slab's cell. A learned potential proposed the poses, r²SCAN+rVV10 relaxed the best, and the other functionals took its lowest structure, which they relaxed again on metals and left as it was elsewhere, so another form may be lower in them. Each value is for the lowest structure found in which the adsorbate stays whole, counted from the clean slab and the free adsorbate, and is negative for binding. A member that reacted in every start, or in effect in its lowest structure, is missing. Reactions weren't searched for and no barrier was calculated, so a member with no remark on a lower product may be only metastable too. Members can also differ in their cell, as each one's coverage shows, and unlike surfaces in their slab's thickness and in how fully they're ended. The methods beyond DFT are single points on r²SCAN+rVV10's structures. The RPA takes the whole slab and PBEsol's orbitals, and rSE adds renormalised single excitations. A CCSD(T)-corrected value is RPA+rSE's on the slab, or failing that r²SCAN+rVV10's, plus CCSD(T)'s difference from it on a capped cluster."], "members": [{"member": "bare monoclinic HfO₂(-111)", "note": "0.8 per nm²; Hf bonded to the surface's O at 1.99 Å, with 1 Hf–Cl bond much stretched; in r²SCAN+rVV10 its class is unchecked against measurements; its own record has a doubt; in RPA+rSE its class is unchecked against measurements", "RPA+rSE": -3.59, "RPA": -3.26, "r²SCAN+rVV10": -3.48, "rev-vdW-DF2": -2.89, "RPBE-D3": -2.49, "HSE06-D3": -3.72, "ωB97M-V": -3.75}, {"member": "bare monoclinic HfO₂(001)", "note": "0.9 per nm²; Hf bonded to the surface's O at 1.98 Å, with 1 Hf–Cl bond much stretched, with 2 Hf–O bonds of the slab opened; counted from a metastable form of the clean slab; in r²SCAN+rVV10 its class is unchecked against measurements; its own record has a doubt; in RPA+rSE its class is unchecked against measurements", "RPA+rSE": -4.39, "RPA": -4.22, "r²SCAN+rVV10": -4.39, "rev-vdW-DF2": -3.63, "RPBE-D3": -3.02, "HSE06-D3": -4.66, "ωB97M-V": -4.61}], "agreement": {"margin": 0.05, "all methods": {"on_each_member's_sign": {"agree": 2, "disagree": 0}, "on_each_pair's_order": {"agree": 1, "disagree": 0}}, "RPA against RPA+rSE": {"on_each_member's_sign": {"agree": 2, "disagree": 0}, "on_each_pair's_order": {"agree": 1, "disagree": 0}, "mean_difference": 0.25, "mean_absolute_difference_as_percent_of_the_mean_size": 6.3, "mean_absolute_difference_in_changes_between_members_as_percent_of_their_mean_size": 20.0}, "r²SCAN+rVV10 against RPA+rSE": {"on_each_member's_sign": {"agree": 2, "disagree": 0}, "on_each_pair's_order": {"agree": 1, "disagree": 0}, "mean_difference": 0.055, "mean_absolute_difference_as_percent_of_the_mean_size": 1.4, "mean_absolute_difference_in_changes_between_members_as_percent_of_their_mean_size": 13.7}, "rev-vdW-DF2 against RPA+rSE": {"on_each_member's_sign": {"agree": 2, "disagree": 0}, "on_each_pair's_order": {"agree": 1, "disagree": 0}, "mean_difference": 0.73, "mean_absolute_difference_as_percent_of_the_mean_size": 18.3, "mean_absolute_difference_in_changes_between_members_as_percent_of_their_mean_size": 7.5}, "RPBE-D3 against RPA+rSE": {"on_each_member's_sign": {"agree": 2, "disagree": 0}, "on_each_pair's_order": {"agree": 1, "disagree": 0}, "mean_difference": 1.23, "mean_absolute_difference_as_percent_of_the_mean_size": 31.0, "mean_absolute_difference_in_changes_between_members_as_percent_of_their_mean_size": 33.8}, "HSE06-D3 against RPA+rSE": {"on_each_member's_sign": {"agree": 2, "disagree": 0}, "on_each_pair's_order": {"agree": 1, "disagree": 0}, "mean_difference": -0.2, "mean_absolute_difference_as_percent_of_the_mean_size": 5.0, "mean_absolute_difference_in_changes_between_members_as_percent_of_their_mean_size": 17.5}, "ωB97M-V against RPA+rSE": {"on_each_member's_sign": {"agree": 2, "disagree": 0}, "on_each_pair's_order": {"agree": 1, "disagree": 0}, "mean_difference": -0.19, "mean_absolute_difference_as_percent_of_the_mean_size": 4.8, "mean_absolute_difference_in_changes_between_members_as_percent_of_their_mean_size": 7.5}}}]}